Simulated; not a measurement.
{"material": "amorphous Si₇₅Sc₂₅ oxide", "family": "silicate, aluminate and oxynitride glasses", "design": {"Al": 0, "Mg": 0, "Sr": 0, "La": 0, "Y": 0, "Sc": 25, "Ta": 0, "Ti": 0, "nitrogen": 0}, "nominal_atomic_percent": {"Si": 26.09, "Sc": 8.7, "O": 65.22}, "method": "One small cell of this glass, which a learned potential quenched from the melt. r²SCAN in the DFT code relaxed the atoms without spin, in a cell whose volume the potential had set, and HSE06 was run on the result. A gap lies between a cell's highest filled and lowest empty levels at Γ, so tail and defect states count. The formation energy is from the elements' crystals and O₂ and N₂ molecules, with no correction. The quench is many orders of magnitude faster than any real melt's, and the glass has no hydrogen or pores, so a deposited film may be denser or lighter. This composition may crystallise or unmix when it is really melted.", "check_against_measurements": "None of these values has been checked against measurements.", "atoms_in_the_cell": {"O": 51, "Sc": 6, "Si": 21}, "shows_crystalline_order": false, "formation_energy_ev_per_atom": -3.018, "r2scan_gap_ev": 4.175, "hse06_gap_ev": 5.553, "relaxation": {"converged": true, "steps": 14, "energy_change_ev": -0.243, "largest_force_left_ev_per_angstrom": 0.047}, "structure_from_the_learned_potential": {"cubic_cell_side_angstrom": 10.445, "positions_angstrom": {"O": [[0.979, 5.483, 2.001], [4.739, 6.407, 8.865], [9.054, 8.833, 8.58], [4.713, 9.61, 0.781], [9.471, 10.252, 2.673], [4.622, 3.266, 2.24], [4.912, 1.758, 6.182], [7.159, 2.607, 2.551], [0.693, 1.793, 5.36], [8.808, 4.173, 7.803], [4.099, 8.267, 6.382], [8.779, 3.219, 10.227], [4.475, 0.461, 8.869], [8.78, 5.463, 1.704], [6.753, 9.944, 9.444], [6.947, 9.604, 2.901], [1.6, 6.477, 4.489], [2.53, 10.339, 6.178], [7.636, 1.083, 4.592], [0.76, 3.287, 8.692], [5.793, 1.488, 0.614], [8.297, 8.965, 0.759], [6.038, 4.776, 9.953], [10.207, 5.311, 9.951], [10.352, 4.154, 5.712], [0.105, 10.4, 7.12], [1.693, 5.472, 7.52], [1.054, 9.078, 9.381], [8.689, 7.736, 3.191], [3.511, 5.539, 2.934], [0.729, 8.0, 6.866], [1.148, 1.429, 2.889], [4.533, 4.029, 4.832], [6.148, 7.101, 4.858], [7.207, 7.288, 9.456], [3.312, 4.136, 9.193], [1.68, 3.824, 3.794], [2.824, 3.208, 6.819], [1.341, 9.569, 1.654], [3.934, 8.376, 3.881], [5.576, 6.91, 1.059], [0.915, 9.754, 4.424], [2.627, 7.616, 0.625], [9.54, 2.801, 3.472], [8.697, 5.985, 5.763], [7.757, 3.604, 5.19], [5.261, 0.989, 3.325], [10.429, 7.506, 0.78], [6.255, 5.068, 2.98], [5.808, 9.723, 5.294], [5.22, 4.149, 7.383]], "Sc": [[0.453, 6.057, 6.159], [2.346, 8.338, 5.33], [7.527, 4.122, 0.989], [7.653, 6.247, 3.934], [4.398, 0.046, 6.968], [4.131, 8.046, 1.759]], "Si": [[4.378, 3.257, 6.267], [0.618, 10.355, 2.853], [9.755, 3.94, 9.157], [8.397, 9.058, 2.36], [5.909, 6.522, 10.011], [2.094, 4.02, 8.051], [5.076, 8.222, 5.079], [1.913, 5.352, 3.305], [4.765, 4.526, 3.302], [6.431, 0.134, 4.059], [1.017, 0.316, 5.835], [0.655, 2.596, 3.947], [1.277, 8.433, 0.438], [0.132, 9.022, 8.028], [7.854, 8.78, 9.677], [8.836, 4.393, 6.18], [8.052, 2.525, 3.987], [5.608, 2.007, 2.127], [5.385, 0.127, 10.147], [4.751, 4.765, 8.789], [10.196, 5.925, 1.027]]}}, "structure_relaxed_by_dft": {"cubic_cell_side_angstrom": 10.445, "positions_angstrom": {"O": [[0.912, 5.529, 2.039], [4.792, 6.416, 8.841], [9.075, 8.823, 8.638], [4.729, 9.713, 0.778], [9.361, 10.2, 2.818], [4.59, 3.326, 2.221], [5.065, 1.758, 6.148], [7.097, 2.677, 2.519], [0.603, 1.818, 5.493], [9.105, 4.132, 7.671], [4.044, 8.324, 6.427], [8.887, 3.094, 10.041], [4.517, 0.546, 8.845], [8.767, 5.358, 1.395], [6.775, 9.964, 9.457], [6.871, 9.491, 2.975], [1.57, 6.485, 4.517], [2.508, 10.365, 6.207], [7.556, 1.103, 4.53], [0.912, 3.097, 8.661], [5.813, 1.592, 0.564], [8.28, 8.974, 0.816], [6.1, 4.791, 9.939], [10.44, 5.176, 9.876], [10.35, 4.098, 5.361], [0.091, 10.394, 7.18], [1.68, 5.291, 7.427], [1.076, 9.136, 9.43], [8.63, 7.613, 3.155], [3.48, 5.573, 2.965], [0.735, 7.962, 6.954], [1.014, 1.488, 3.063], [4.512, 4.01, 4.832], [6.153, 7.187, 5.047], [7.227, 7.303, 9.49], [3.392, 4.144, 9.159], [1.714, 3.818, 3.761], [2.947, 3.075, 6.841], [1.188, 9.61, 1.72], [3.913, 8.345, 3.919], [5.514, 6.947, 1.034], [0.858, 9.772, 4.503], [2.595, 7.714, 0.728], [9.457, 2.806, 3.426], [8.758, 5.924, 5.799], [7.727, 3.592, 5.188], [5.227, 0.983, 3.232], [10.412, 7.461, 0.65], [6.198, 5.163, 3.116], [5.712, 9.788, 5.295], [5.297, 4.157, 7.355]], "Sc": [[0.457, 6.064, 6.184], [2.329, 8.37, 5.354], [7.634, 3.934, 0.778], [7.555, 6.275, 4.094], [4.379, 0.125, 6.969], [4.158, 8.148, 1.761]], "Si": [[4.472, 3.23, 6.253], [0.511, 10.421, 2.946], [9.949, 3.831, 9.073], [8.337, 8.995, 2.422], [5.923, 6.533, 10.022], [2.194, 3.9, 8.034], [5.028, 8.265, 5.135], [1.887, 5.363, 3.311], [4.728, 4.561, 3.317], [6.358, 0.14, 4.035], [0.982, 0.341, 5.89], [0.525, 2.762, 4.142], [1.227, 8.486, 0.492], [0.147, 9.03, 8.088], [7.866, 8.789, 9.72], [8.907, 4.323, 6.07], [7.977, 2.542, 3.941], [5.562, 2.064, 2.09], [5.416, 0.19, 10.124], [4.822, 4.782, 8.76], [10.239, 5.872, 0.903]]}}, "run_times": ["a learned potential's quench at 7 K/ps in LAMMPS, 4 melts to a run, 4 runs (397 to 402 atoms): 2,736 to 2,827 s each on 4 vCPUs (Intel Xeon).", "a learned potential's quench of 6 small cells in LAMMPS (78 atoms): 207 s on 4 vCPUs (AMD EPYC).", "r²SCAN relaxation, 6 runs (78 to 83 atoms): 25 to 182 s each on 16 vCPUs (AMD EPYC, Intel Xeon).", "r²SCAN single point, 6 runs (78 to 83 atoms): 8 to 9 s each on 16 vCPUs (AMD EPYC, Intel Xeon).", "HSE06 single point, 6 runs (78 to 83 atoms): 13 to 22 s each on 16 vCPUs (AMD EPYC, Intel Xeon)."]}